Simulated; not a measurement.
{"series": "Paramagnetic C on a site of O, at the charge -1, with S = 1/2", "what_changes": "the host or the site, and with them perhaps the atom that holds the spin", "about": "These values are gathered from the members' own records, and the series may have further members that aren't given here. A pair of members is compared in the methods that have both. The methods disagree on it if two put it in opposite orders, each by more than any stated margin, and it's otherwise too close to tell if one is within that margin. Signs are counted likewise. A percentage is null where the mean size is within the margin. Agreement between methods doesn't show that they're right.", "quantities": [{"quantity": "the isotropic hyperfine coupling of ¹³C, in MHz", "methods_and_checks": ["These are calculated by DFT in VASP, in HSE06, a dielectric-dependent PBE0, r²SCAN and PBEsol, all at HSE06's static structure, with no spin–orbit coupling. Even in the hybrids, a small isotropic part can be off by tens of per cent or more for that reason, as each record's tests on radicals show. Each cell has one k-point. For the same spin density a coupling goes as 1/S. Against measured couplings, HSE06's median error in size was 7% for nuclei other than transition-metal guests' own, which passed our check, and 39% for those, which missed it: d³ and d⁵ ions were too small, and the d⁷ and d⁸ ions of Co, Ni and Cu too large."], "members": [{"member": "C_O(-1) in Hf₀.₅Zr₀.₅O₂ in hafnia's polar orthorhombic form, with Hf and Zr in alternate (001) planes", "note": "on site 4 of O's 4 kinds (2 Hf and 2 Zr at a mean 2.19 Å in the crystal); a small coupling of Zr is rough; never the lowest charge", "HSE06": 28.8, "DD-PBE0": 27.2}, {"member": "C_O(-1) in hexagonal La₂O₃", "note": "on site 1 of O's 2 kinds (6 La at a mean 2.73 Å in the crystal)", "HSE06": 16.5, "DD-PBE0": 16.0}, {"member": "C_O(-1) in monoclinic HfO₂", "note": "on site 1 of O's 2 kinds (4 Hf at a mean 2.20 Å in the crystal); never the lowest charge", "HSE06": 22.6, "DD-PBE0": 21.8}, {"member": "C_O(-1) in monoclinic ZrO₂", "note": "on site 1 of O's 2 kinds (4 Zr at a mean 2.21 Å in the crystal); a small coupling of Zr is rough; never the lowest charge", "HSE06": 22.3, "DD-PBE0": 21.3}, {"member": "C_O(-1) in polar orthorhombic HfO₂", "note": "on site 2 of O's 2 kinds (4 Hf at a mean 2.18 Å in the crystal); its own record has a further note", "HSE06": 30.4, "DD-PBE0": 28.9}, {"member": "C_O(-1) in rock-salt MgO", "HSE06": 13.4, "DD-PBE0": 12.8}, {"member": "C_O(-1) in rutile SnO₂", "HSE06": 87.7, "DD-PBE0": 87.4}, {"member": "C_O(-1) in wurtzite ZnO", "note": "averaged over more symmetry than its spin has in this cell", "HSE06": 38.6, "DD-PBE0": 38.3}, {"member": "C_O(-1) in α-Al₂O₃", "HSE06": 28.4, "DD-PBE0": 29.1}, {"member": "C_O(-1) in α-quartz SiO₂", "HSE06": 48.6, "DD-PBE0": 52.6}, {"member": "C_O(-1) in β-Ga₂O₃", "note": "on site 3 of O's 3 kinds (3 Ga at a mean 1.87 Å in the crystal)", "HSE06": 81.7, "DD-PBE0": 82.5}]}, {"quantity": "the net spin in the space that is nearer to the guest than to any other atom, in electrons", "methods_and_checks": ["These are calculated by DFT in VASP, in HSE06, a dielectric-dependent PBE0, r²SCAN and PBEsol, all at HSE06's static structure, with no spin–orbit coupling. Even in the hybrids, a small isotropic part can be off by tens of per cent or more for that reason, as each record's tests on radicals show. Each cell has one k-point. For the same spin density a coupling goes as 1/S. Against measured couplings, HSE06's median error in size was 7% for nuclei other than transition-metal guests' own, which passed our check, and 39% for those, which missed it: d³ and d⁵ ions were too small, and the d⁷ and d⁸ ions of Co, Ni and Cu too large."], "members": [{"member": "C_O(-1) in Hf₀.₅Zr₀.₅O₂ in hafnia's polar orthorhombic form, with Hf and Zr in alternate (001) planes", "note": "on site 4 of O's 4 kinds (2 Hf and 2 Zr at a mean 2.19 Å in the crystal); a small coupling of Zr is rough; never the lowest charge", "HSE06": 0.669, "DD-PBE0": 0.662, "r²SCAN": 0.657, "PBEsol": 0.607}, {"member": "C_O(-1) in hexagonal La₂O₃", "note": "on site 1 of O's 2 kinds (6 La at a mean 2.73 Å in the crystal)", "HSE06": 0.798, "DD-PBE0": 0.795, "r²SCAN": 0.793, "PBEsol": 0.762}, {"member": "C_O(-1) in monoclinic HfO₂", "note": "on site 1 of O's 2 kinds (4 Hf at a mean 2.20 Å in the crystal); never the lowest charge", "HSE06": 0.695, "DD-PBE0": 0.691, "r²SCAN": 0.683, "PBEsol": 0.639}, {"member": "C_O(-1) in monoclinic ZrO₂", "note": "on site 1 of O's 2 kinds (4 Zr at a mean 2.21 Å in the crystal); a small coupling of Zr is rough; never the lowest charge", "HSE06": 0.696, "DD-PBE0": 0.689, "r²SCAN": 0.683, "PBEsol": 0.637}, {"member": "C_O(-1) in polar orthorhombic HfO₂", "note": "on site 2 of O's 2 kinds (4 Hf at a mean 2.18 Å in the crystal); its own record has a further note", "HSE06": 0.673, "DD-PBE0": 0.668, "r²SCAN": 0.662, "PBEsol": 0.614}, {"member": "C_O(-1) in rock-salt MgO", "HSE06": 0.697, "DD-PBE0": 0.704, "r²SCAN": 0.702, "PBEsol": 0.667}, {"member": "C_O(-1) in rutile SnO₂", "HSE06": 0.885, "DD-PBE0": 0.884, "r²SCAN": 0.885, "PBEsol": 0.844}, {"member": "C_O(-1) in wurtzite ZnO", "note": "averaged over more symmetry than its spin has in this cell", "HSE06": 0.628, "DD-PBE0": 0.623, "r²SCAN": 0.592, "PBEsol": 0.532}, {"member": "C_O(-1) in α-Al₂O₃", "HSE06": 0.733, "DD-PBE0": 0.738, "r²SCAN": 0.739, "PBEsol": 0.701}, {"member": "C_O(-1) in α-quartz SiO₂", "HSE06": 0.8, "DD-PBE0": 0.811, "r²SCAN": 0.801, "PBEsol": 0.774}, {"member": "C_O(-1) in β-Ga₂O₃", "note": "on site 3 of O's 3 kinds (3 Ga at a mean 1.87 Å in the crystal)", "HSE06": 0.808, "DD-PBE0": 0.81, "r²SCAN": 0.81, "PBEsol": 0.751}], "agreement": {"margin": 0.02, "all methods": {"on_each_member's_sign": {"agree": 11, "disagree": 0}, "on_each_pair's_order": {"agree": 48, "disagree": 0, "too_close_to_tell": 7}}, "DD-PBE0 against HSE06": {"on_each_member's_sign": {"agree": 11, "disagree": 0}, "on_each_pair's_order": {"agree": 48, "disagree": 0, "too_close_to_tell": 7}, "mean_difference": -0.000636, "mean_absolute_difference_as_percent_of_the_mean_size": 0.7, "mean_absolute_difference_in_changes_between_members_as_percent_of_their_mean_size": 7.8}, "r²SCAN against HSE06": {"on_each_member's_sign": {"agree": 11, "disagree": 0}, "on_each_pair's_order": {"agree": 48, "disagree": 0, "too_close_to_tell": 7}, "mean_difference": -0.00682, "mean_absolute_difference_as_percent_of_the_mean_size": 1.3, "mean_absolute_difference_in_changes_between_members_as_percent_of_their_mean_size": 14.6}, "PBEsol against HSE06": {"on_each_member's_sign": {"agree": 11, "disagree": 0}, "on_each_pair's_order": {"agree": 48, "disagree": 0, "too_close_to_tell": 7}, "mean_difference": -0.0504, "mean_absolute_difference_as_percent_of_the_mean_size": 6.9, "mean_absolute_difference_in_changes_between_members_as_percent_of_their_mean_size": 25.2}}}]}